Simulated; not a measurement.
{"title": "Diffusion of Ga through IrO₂, as an interstitial", "series": ["Ga in conducting borides, oxides and phosphides, between the sites", "Guests in IrO₂, between the sites"], "method": "Plane-wave PAW DFT in our DFT code, in a neutral periodic cell of the ideal crystal, of fixed size, at 0 K, with no zero-point energy or spin–orbit coupling. The learned potential PET-MAD-S 1.6 proposed starting structures, and gives none of the values. r²SCAN relaxed them with quicker settings: a 2×2×2 k-mesh, a smearing of 0.2 eV, coarser grids, larger cores for a host's late metals, and plane waves that fade out around 390 eV. r²SCAN's energies are single points at those structures, on a 5×5×5 mesh (interpolated from a coarser one) with that cutoff at 570 eV and a search for lower electronic and magnetic states, and are extrapolated from a smearing of 0.1 eV to none. PBEsol, RPBE and optB86b-vdW gave single points on the coarse mesh, with spin only where r²SCAN has moments and with those structures stretched to each one's own lattice, and take r²SCAN's correction for the mesh.", "search": "The potential found 13 forms and tried 26 paths between them. r²SCAN then made 15 relaxations, screened the saddles that could matter by single points, and made 5 climbing-image elastic bands, from bent starts. No saddle's vibrations were calculated. The search lets the guest push out a host atom that stays near, but adds no other defect to the ideal crystal. This is diffusion through the perfect lattice, while in a real film grain boundaries are often much faster.", "definitions": "The migration barrier is the highest saddle of the lowest path found on which the guest can travel without end, over the defect's lowest form. The highest saddle over the guest's own element is the solution energy plus the barrier. The guest comes from orthorhombic (α) Ga. A relaxation volume is by how much the defect would swell the crystal at a fixed shape (which the bulk modulus also assumes), and directions are on the conventional cell's three axes.", "known_errors": "Interstitials' barriers in compounds haven't been checked against measurements. In tests, a final mesh 1.6 times as dense moved 9 barriers by 0.01 eV on average (0.4% of their size, and 0.03 eV at most), and 21 vacancies' formation energies by 0.03 eV on average (1.4% of their size, and 0.13 eV at most). Cells of twice the size moved 14 barriers by 0.09 eV on average (3.0% of their size, and 0.39 eV at most), and 12 vacancies' formation energies by 0.07 eV on average (2.3% of their size, and 0.29 eV at most). VASP in our DFT code's place moved 7 barriers by 0.01 eV on average (0.3% of their size, and 0.02 eV at most), and 4 vacancies' formation energies by 0.01 eV on average (0.3% of their size, and 0.02 eV at most). The search can miss a lower path or form. Of 53 routes that a test searched again, twice as hard and with other potentials, 4 ended with a saddle or a resting form over 0.1 eV lower, and 2 with one that much higher, by up to 23% of the barrier. ", "host": {"name": "IrO₂", "structure": "rutile", "space_group": "P4_2/mnm (136)", "r²SCAN lattice constants, Å": [4.488, 4.488, 3.161], "r²SCAN bulk modulus, GPa": 305, "supercell": "144 sites, at least 12.69 Å from their images", "formation energy, eV per atom": {"r²SCAN": -0.95, "PBEsol": -0.88, "RPBE": -0.61, "optB86b-vdW": -0.95}, "r²SCAN mean Bader charges, e": {"Ir": 1.86, "O": -0.93}, "r²SCAN chemical potentials, in eV from the pure elements'": {"Ir-rich": {"Ir": 0.0, "O": -1.43}, "O-rich": {"Ir": -2.86, "O": 0.0}}}, "values": {"migration barrier, eV": {"r²SCAN": 0.3, "PBEsol": 0.28, "RPBE": 0.29, "optB86b-vdW": 0.27}, "solution energy, eV": {"r²SCAN": 1.84, "PBEsol": 2.45, "RPBE": 2.25, "optB86b-vdW": 2.31}, "highest saddle over the guest's own element, eV": {"r²SCAN": 2.14, "PBEsol": 2.73, "RPBE": 2.54, "optB86b-vdW": 2.59}, "directions": "That barrier is for travel along [0 0 1] or any equivalent.", "migration barrier in all three dimensions, eV": {"r²SCAN": 1.88, "PBEsol": 1.72, "RPBE": 1.44, "optB86b-vdW": 1.64}, "agreement": "r²SCAN, PBEsol, RPBE and optB86b-vdW put the migration barrier from 0.27 to 0.30 eV, a spread of 10% of r²SCAN's value."}, "rates": {"about": "Each is log₁₀ of a rate in s⁻¹, as ν exp(−E/kT) with that functional's energy. ν is 2.9 THz, the frequency in a sine-shaped well of the limiting hop's r²SCAN height, length and mass. That leaves out the entropy and the number of equivalent hops, which can add two or more decades, and an error of 0.1 eV is 0.75 decades at 400 °C. Where the barrier is under a few kT, this law doesn't hold.", "one interstitial's passages over the highest saddle": {"100 °C": {"r²SCAN": 8.4, "PBEsol": 8.7, "RPBE": 8.6, "optB86b-vdW": 8.8}, "400 °C": {"r²SCAN": 10.2, "PBEsol": 10.4, "RPBE": 10.3, "optB86b-vdW": 10.4}, "800 °C": {"r²SCAN": 11.0, "PBEsol": 11.2, "RPBE": 11.1, "optB86b-vdW": 11.2}}}, "the lowest form, in r²SCAN": {"form": "The guest lies off the sites, 1.81 Å from the nearest.", "guest's nearest atoms' distances, Å": {"O": [1.88, 1.88, 1.88, 1.88]}, "guest's Bader charge, e": 1.85, "guest's Bader volume, Å³": 7.1, "guest's moment, μB": 0.0, "relaxation volume, Å³": 14.3, "atoms around the guest (x y z from it, Å)": "O 0.91 1.43 -0.81; O 1.42 -0.91 0.82; O -0.91 -1.43 -0.81; O -1.42 0.91 0.82; Ir -2.39 0.03 -0.83; Ir 2.40 -0.03 -0.83; Ir 0.03 2.39 0.84; Ir -0.03 -2.40 0.84; O -1.42 0.88 -2.38; O 1.42 -0.88 -2.38; O -0.88 -1.43 2.39; O 0.88 1.43 2.39; Ir -0.02 2.28 -2.40; Ir 0.02 -2.28 -2.40; Ir -2.28 -0.02 2.40; Ir 2.28 0.02 2.40; O -0.84 3.16 -0.79; O -3.16 -0.85 0.80; O 0.85 -3.16 -0.79; O 3.16 0.84 0.80"}, "the highest saddle, in r²SCAN": {"on a hop in which": "the guest moves 1.59 Å", "guest's nearest atoms' distances, Å": {"O": [1.84, 1.84, 2.17, 2.17, 2.17, 2.18]}, "guest's Bader charge, e": 1.88, "guest's Bader volume, Å³": 6.7, "guest's moment, μB": 0.0, "relaxation volume, Å³": 13.1, "atoms around the guest (x y z from it, Å)": "O -1.00 1.54 0.00; O 1.00 -1.54 0.00; O -1.30 -0.80 -1.55; O 1.30 0.80 -1.55; O -1.30 -0.80 1.55; O 1.30 0.80 1.55; Ir -2.43 0.00 0.00; Ir 2.43 0.00 0.00; Ir 0.02 -2.34 -1.61; Ir 0.02 -2.34 1.61; Ir -0.02 2.34 -1.61; Ir -0.02 2.34 1.61; O -0.84 -3.16 0.00; O 0.84 3.16 0.00"}, "path": {"about": "Energies here are r²SCAN's with the quicker settings, over form A, which is the lowest with the final ones. These hops can be repeated without end, and each round advances the guest by 1.58 Å along [0 0 1] on average.", "forms": {"A": {"energy, eV": 0.0, "form": "The guest lies off the sites, 1.81 Å from the nearest."}}, "hops": [{"from": "A", "to": "A", "in which": "the guest moves 1.59 Å", "top, eV": 0.3}]}, "run_times": ["r²SCAN relaxation of the perfect supercell, in our DFT code (144 atoms): 59 s on 16 vCPUs (AMD EPYC).", "r²SCAN single points at the full cutoff, on the fine mesh with a search for lower electronic states, and on the coarse mesh, in our DFT code (144 atoms): 539 s on 32 vCPUs (AMD EPYC).", "single points in PBEsol, RPBE, optB86b-vdW, in our DFT code (144 atoms): 159 s on 8 vCPUs (AMD EPYC).", "relaxations of a reference crystal or molecule in each functional, in our DFT code, 8 runs (1 to 8 atoms): 8 to 117 s each on 8 vCPUs (AMD EPYC, AMD EPYC 9755).", "a search for forms and paths with the learned potential PET-MAD-S 1.6, which only proposes structures (145 atoms): 799 s on 8 vCPUs (AMD EPYC).", "a stretch of the search for the lowest path, which is many r²SCAN relaxations and elastic bands, in our DFT code (145 atoms): 237 s on one H100.", "r²SCAN single points at the full cutoff, on the fine mesh with a search for lower electronic states, and on the coarse mesh, in our DFT code, 3 runs (145 atoms): 49 to 54 s each on one H100.", "single points in PBEsol, RPBE, optB86b-vdW, in our DFT code (145 atoms): 22 s on one H100."]}